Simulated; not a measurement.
{"property": "local vibrational modes of a defect", "host": "wurtzite ZnO", "formula": "ZnO", "defect": "Al on a site of Zn", "symbol": "Al_Zn", "charge": "+1", "space_group_of_the_host": "P6_3mc", "series": ["Local modes of an atom on a site of Zn in wurtzite ZnO", "Local modes of Al_Zn in wurtzite ZnO, by charge", "Local modes of Al_Zn(+1) across hosts"], "method": "Every value is calculated by DFT, and not measured, in the plane-wave PAW program VASP 6.6.1, and is in the meta-GGA r²SCAN unless it's under another method's name. The cell has 72 sites, on the lattice of r²SCAN in our DFT code, with one mean-value k-point, a cutoff of 500 eV and the PAW files Al, O_GW_new and Zn_GW. Its charge has a uniform background, and its forces no correction for that. Each run began with a rough one in PBEsol, from neutral atoms, whose mismatch in charge can set off a BRMIX warning there. The form and spin that it starts from were the lowest at this charge in HSE06, in a search of many sites, shapes and spins in our DFT code, on an earlier build, in which this charge is stable for some Fermi levels. That leaves out states whose carrier spreads into the host's bands. Such a search misses a lower form in about 4% of cases. r²SCAN relaxed that start, and moved the light atom (Al#1) by ±0.02 Å along three axes. The other force constants began as the perfect supercell's in r²SCAN, with guessed springs for new bonds. Those that a local mode needs were then calculated, by further moves along it, until at least 95% of it lay along calculated moves. That analysis is by our own code. To compare methods, the screened hybrid HSE06 and the GGAs PBEsol and RPBE were each set to relax the defect in that cell, and to move it there along the highest of those modes, up to three (only the highest of a degenerate set), allowing for a small change in their shape. All keep that one lattice. Each method's own would change its values. There is no dispersion term, spin–orbit coupling, temperature or zero-point expansion of the lattice.", "lab_check": "For modes of heavier atoms, r²SCAN passed a check against 45 measured lines in semiconductors, with none in an oxide. It found no mode for one. Its harmonic values of the rest were 2.0% off on average and 9% at worst, and its changes between defects in one host were 8% off, with the right sign in 269 of the 270 that were over 3%. HSE06 was about 2% off, and PBEsol and RPBE 3 to 4% too low. Over both H and heavier atoms, 45 isotope shifts were 4.6% off. Most of the measured lines were read in abstracts, reviews and tables, and no mode in a gap of the host's bands was among them.", "known_error": "In 95 defects in oxides, nitrides and other crystals with wide gaps, a cell of about twice this size changed local modes by 0.5% on average and 2.6% at most, but for one that relaxed otherwise. A 2×2×2 k-mesh changed those of about 120 defects by 0.2% on average and 3% at most. Harder PAW files at 950 eV changed 115 defects' modes by 0.5% on average and 7% at most. Moving every atom changed three defects' by at most 0.2%. A mode near a band's edge can count as local in one cell and not in another, and one can be missed if it's weakly localised, above all in a gap, or if it lies mostly on a displaced neighbour. Under 1,000 cm⁻¹ HSE06's values, which come from its forces, are now and then rough. ", "definitions": "A local mode here lies outside the perfect crystal's phonon bands (over 1% above their top, or in a gap and 2.5% clear of them), and has at least 30% of its kinetic energy on the light atoms and their neighbours. The defect's other atoms may have modes of their own, which are given apart, and only where they were calculated and lie over 2% above the bands. The point group is that of the atoms within about 3 Å of the defect, to 0.05 Å. Modes that it makes degenerate are given as one, at their mean, since the cell's shape and its k-points can split them, and can lower the point group too. Wavenumbers are harmonic unless they're called anharmonic, and are for each element's commonest isotope. Whether a mode shows in infrared absorption or Raman scattering isn't calculated. A light atom's force constants and own wavenumbers are with every other atom held, along its three principal axes, and aren't lines of a spectrum. Its quartiles are those of the wavenumbers among which its kinetic energy along that axis is shared once all atoms move. Inside the host's bands these are rough, since they rest mostly on the perfect crystal's force constants, and are no sharp lines. A small v is a vacancy.", "structure_in_r²SCAN": {"shape": "One Al lies on a 4-fold site of Zn, with 4 O at 1.79 Å.", "point_group": "C3v", "atoms_Å": {"Al#1": "0.000 0.000 0.000", "O#2": "1.472 -0.844 -0.570", "O#3": "0.001 1.696 -0.572", "O#4": "-1.468 -0.849 -0.573", "O#5": "-0.001 0.003 1.794", "Zn#6": "1.609 -2.802 0.001", "Zn#7": "-1.627 2.791 -0.001", "Zn#8": "3.238 0.019 -0.001", "Zn#9": "1.622 -0.928 2.601", "Zn#10": "-3.238 0.005 -0.002"}, "largest_force_left_eV/Å": 0.009}, "electrons_in_r²SCAN": {"net_spin_μB": 0, "least_gap_within_one_spin_at_the_k_point_eV": 2.33, "energies_of_other_net_spins_above_it_unrelaxed_eV": {"2 μB": 2.3}}, "top_of_the_host's_phonon_bands_in_r²SCAN": "584 cm⁻¹, from the force constants of a perfect cell of 140 sites. Those lack the long-range field of the longest longitudinal optical waves, which may lie higher, or in a gap. Without that field a gap among the optical bands can also close, and a mode in it then isn't listed.", "local_modes": [{"r²SCAN_wavenumber_cm⁻¹": 697, "degeneracy": 2, "split_in_this_cell_into_cm⁻¹": [697, 696], "lies": "19% above the host's phonon bands", "shares_of_its_kinetic_energy": {"Al#1": 0.4, "O#3": 0.19, "O#2": 0.18, "O#4": 0.18}, "by_method_cm⁻¹": {"r²SCAN": 697, "HSE06": 699, "PBEsol": 670, "RPBE": 697}, "methods'_range_as_%_of_their_mean": 4.2}, {"r²SCAN_wavenumber_cm⁻¹": 685, "degeneracy": 1, "lies": "17% above the host's phonon bands", "motion": "It mainly stretches O#5–Al#1.", "shares_of_its_kinetic_energy": {"O#5": 0.4, "Al#1": 0.38, "O#4": 0.06, "O#2": 0.05, "O#3": 0.05}, "moves_for_a_longest_of_1": {"Al#1": "-0.01 -0.01 -0.75", "O#2": "-0.29 0.16 0.15", "O#3": "0.00 -0.32 0.15", "O#4": "0.30 0.17 0.16", "O#5": "0.00 0.01 1.00"}, "changes_of_bonds_with_those_moves": {"Al#1–O#3": -0.59, "Al#1–O#2": -0.6, "Al#1–O#4": -0.63, "Al#1–O#5": 1.75}, "direction_of_Al#1's_move": "1° from the c axis", "isotopes_in_r²SCAN": [{"change": "¹⁸O in place of ¹⁶O at O#5", "wavenumber_cm⁻¹": 675, "shift_cm⁻¹": -9.8}], "by_method_cm⁻¹": {"r²SCAN": 685, "HSE06": 688, "PBEsol": 659, "RPBE": 685}, "methods'_range_as_%_of_their_mean": 4.2}, {"r²SCAN_wavenumber_cm⁻¹": 657, "degeneracy": 1, "lies": "13% above the host's phonon bands", "motion": "It's mostly a motion of other atoms, with under a tenth of its kinetic energy on Al#1.", "shares_of_its_kinetic_energy": {"O#5": 0.26, "O#4": 0.24, "O#2": 0.23, "O#3": 0.23}, "moves_for_a_longest_of_1": {"O#2": "0.78 -0.45 -0.30", "O#3": "0.00 0.90 -0.30", "O#4": "-0.80 -0.47 -0.31", "O#5": "0.00 0.00 1.00"}, "changes_of_bonds_with_those_moves": {"Al#1–O#3": 0.93, "Al#1–O#2": 0.94, "Al#1–O#4": 0.97, "Al#1–O#5": 1.03}, "by_method_cm⁻¹": {"r²SCAN": 657, "HSE06": 665, "PBEsol": 630, "RPBE": 655}, "methods'_range_as_%_of_their_mean": 5.3}, {"r²SCAN_wavenumber_cm⁻¹": 306, "degeneracy": 2, "split_in_this_cell_into_cm⁻¹": [306, 306], "lies": "in the gap between the host's phonon bands, from 269 to 379 cm⁻¹", "shares_of_its_kinetic_energy": {"Al#1": 0.29, "O#2": 0.11, "O#4": 0.1, "O#3": 0.1, "O#5": 0.05, "Zn#8": 0.04, "Zn#10": 0.04, "Zn#6": 0.03, "Zn#7": 0.03}}, {"r²SCAN_wavenumber_cm⁻¹": 303, "degeneracy": 1, "lies": "in the gap between the host's phonon bands, from 269 to 379 cm⁻¹", "shares_of_its_kinetic_energy": {"Al#1": 0.28, "O#5": 0.14, "O#3": 0.08, "O#4": 0.07, "Zn#9": 0.07, "O#2": 0.06}, "moves_for_a_longest_of_1": {"Al#1": "-0.09 0.18 -0.98", "O#2": "0.00 0.08 -0.61", "O#3": "-0.05 0.27 -0.65", "O#4": "-0.14 0.05 -0.62", "O#5": "-0.04 0.10 -0.92", "Zn#6": "0.01 -0.06 0.02", "Zn#7": "0.03 -0.06 0.01", "Zn#9": "0.21 -0.13 0.20"}, "direction_of_Al#1's_move": "11° from the c axis"}], "light_atoms_in_r²SCAN": [{"atom": "Al#1", "neighbours_Å": {"O#3": 1.79, "O#2": 1.79, "O#4": 1.79, "O#5": 1.794}, "principal_axes": [{"axis": "-0.94 -0.33 0.01", "force_constant_eV/Å²": 25.3, "own_wavenumber_cm⁻¹": 505, "quartiles_cm⁻¹": [310, 430, 700]}, {"axis": "-0.33 0.94 0.00", "force_constant_eV/Å²": 25.2, "own_wavenumber_cm⁻¹": 504, "quartiles_cm⁻¹": [310, 430, 700]}, {"axis": "0.01 0.00 1.00", "force_constant_eV/Å²": 23.9, "own_wavenumber_cm⁻¹": 491, "quartiles_cm⁻¹": [300, 380, 680]}]}], "bonds_by_method_Å": {"mean from Al#1 to O#3, O#2, O#4 and O#5": {"r²SCAN": 1.791, "HSE06": 1.789, "PBEsol": 1.803, "RPBE": 1.791}}, "host_crystal": {"primitive_cell_Å": ["3.2354 0.0000 0.0000", "-1.6177 2.8020 0.0000", "0.0000 0.0000 5.2115"], "supercell_matrices": {"72 sites": [[-1, -3, -1], [1, 3, -1], [3, 0, -1]]}}, "run_times": ["r²SCAN relaxation, force constants and local modes, in VASP, in the small cell (72 atoms): 8,080 s on 16 vCPUs (AMD EPYC).", "HSE06 relaxation and displacements, in VASP, in the small cell (72 atoms): 2,924 s on 32 vCPUs (Intel Xeon).", "PBEsol relaxation and displacements, in VASP, in the small cell (72 atoms): 855 s on 16 vCPUs (Intel Xeon).", "RPBE relaxation and displacements, in VASP, in the small cell (72 atoms): 806 s on 16 vCPUs (AMD EPYC).", "r²SCAN single point at another spin, in VASP, in the small cell (72 atoms): 266 s on 16 vCPUs (AMD EPYC)."]}